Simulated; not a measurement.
{"material": "Fm-3m Li₂Se(110) on Pnma CaZrO₃(010)", "family": "junctions of semiconductors and insulators", "design": {"substrate": "CaZrO3", "film": "Li2Se", "fit": 1}, "method": "One abrupt interface between two stoichiometric slabs in vacuum, at 0 K, with the film strained to the substrate. Indices are on the axes of each space group's standard setting. Each crystal was relaxed beforehand in r²SCAN+rVV10 in VASP. The learned potential PET-MAD ranked its faces and endings, and with D3 chose the arrangement, and but for magnetic metals and some other magnets set the film's thinning and inner displacements and each slab's far face, which DFT holds as they are. r²SCAN+rVV10 in our DFT code (PAW, 480 eV, dipole correction) relaxed up to 6 Å on each side of the interface, and the same atoms of each slab alone, for up to three pairs of endings. The values are those of the pair with the highest work of separation less the cost of its two cuts, which is the potential's less what the bare slabs gain in DFT. Band edges are those of the unstrained bulk crystals in HSE06, plus any spin–orbit shift from r²SCAN in VASP, lined up by the atoms' potentials in each slab's middle, and followed to the interface along any field there.", "check_against_measurements": {"summary": "The valence offsets were compared with published measurements on 103 pairs, whatever face was measured, and the conduction offsets on 40, many of them derived from measured gaps. They were 0.91 and 0.93 eV off (root mean square). Half of the valence offsets were within 0.38 eV, but 19 missed by over 1 eV, and the worst by 3.9 eV. Sorted afterwards, those with a face that is said to be made neutral by a partly filled plane, or with a warning of a field, did no better than predicting no change, and those with a gap of over 6 eV were about 1.2 eV off. The work and the dipole are unchecked. About a fifth of the library was added after this comparison: most of its magnets, ordered alloys and semimetals, every crystal of over 24 atoms, and those with Pr, Nd or a noble gas.", "properties": {"valence offset": {"bar": "missed, with a mean error in a change of 0.92 eV, against a bar of 0.35 and 1.76 for predicting no change", "least_change_taken_as_resolved": "0.95 eV"}, "conduction offset": {"bar": "missed, with a mean error in a change of 0.70 eV, against a bar of 0.35 and 1.42 for predicting no change", "least_change_taken_as_resolved": "0.95 eV"}}}, "known_limit": "Our DFT code often warns that a k-mesh, which is shifted off Γ, lacks the crystal's symmetry. For 107 bulk crystals with that warning, the HSE06 gaps were within 0.1 eV of VASP's. Its effect on the slabs is untested.", "warnings": ["Nothing tests how far the two crystals would react in time, or whether this interface could be grown. Other faces, endings or oxygen contents can give very different values."], "caution": "Some of these results are doubtful; see the notes after them.", "substrate": {"formula": "CaZrO3", "space_group": "Pnma", "lattice_lengths_A": [5.766, 7.999, 5.572], "face": "(010)", "cells_in_the_ending": 1, "outer_planes_before_relaxing": "O₂, Zr₂ at 0.5 Å, O₂ at 0.9 Å, Ca₂O₂ at 2.5 Å", "on_the_relaxed_bare_face": "each element's outermost atom lies at a depth of 0.0 Å for O, 0.4 Å for Zr and 2.2 Å for Ca", "hse06_gap_eV": 5.63, "r2scan_rvv10_gap_without_spin_orbit_coupling_eV": 4.57, "spin_orbit_coupling_included": true, "bare_ionisation_energy_eV": 7.04, "bare_electron_affinity_eV": 1.41}, "film": {"formula": "Li2Se", "space_group": "Fm-3m", "lattice_lengths_A": [5.954, 5.954, 5.954], "face": "(110)", "cells_in_the_ending": 1, "outer_planes_before_relaxing": "Li₂Se, Li₂Se at 2.1 Å", "on_the_relaxed_bare_face": "each element's outermost atom lies at a depth of 0.0 Å for Se and 0.1 Å for Li", "note": "The lattice lengths are the unstrained crystal's, and the bare levels the strained film's.", "hse06_gap_eV": 3.68, "r2scan_rvv10_gap_without_spin_orbit_coupling_eV": 3.4, "spin_orbit_coupling_included": true, "bare_ionisation_energy_eV": 5.73, "bare_electron_affinity_eV": 2.05}, "fit": "4 cells of Li₂Se(110) on 3 of CaZrO₃(010), with [001] along [100], in 96.4 Å² and 258 atoms; the film is strained by −0.7% and −3.2% in the plane and +1.0% along its normal", "values": {"valence_offset_eV": 2.25, "conduction_offset_eV": 0.3, "work_of_separation_J_per_m2": 1.0, "shortest_distance_across_A": 1.87, "interface_dipole_eV": 0.94, "alignment": "staggered (type II), with the lower conduction edge in CaZrO₃ and the higher valence edge in Li₂Se"}, "standard_errors": {}, "definitions": {"valence_offset_eV": "The film's valence edge less the substrate's.", "conduction_offset_eV": "The film's conduction edge less the substrate's.", "work_of_separation_J_per_m2": "The energy to part the interface into two relaxed slabs, with the film still strained.", "shortest_distance_across_A": "The shortest distance between an atom of the substrate and one of the film.", "interface_dipole_eV": "How far joining raises the film's levels against the substrate's, from where a common vacuum level puts them."}, "search": ["the learned potential PET-MAD, with D3's dispersion, relaxed 32 placings of 2 pairs of endings, and has a work of separation of 1.10 J/m² for this one", "CaZrO₃ ends, before relaxing and in one cell of its face, in O₂, Zr₂ at 0.5 Å, O₂ at 0.9 Å, Ca₂O₂ at 2.5 Å", "Li₂Se ends, before relaxing and in one cell of its face, in Li₂Se, Li₂Se at 2.1 Å"], "other_endings": ["in the same DFT with CaZrO₃ ending in Ca₂O₂, O₂ at 1.5 Å, Zr₂ at 2.0 Å, O₂ at 2.5 Å, which ranks 0.21 J/m² behind: valence offset +1.65 eV, conduction offset −0.30 eV, dipole +1.53 eV and work of separation 0.79 J/m², with a bare ionisation energy of 5.85 eV for CaZrO₃ and Li–O nearest across (its joined cell's furthest atom, of Li, moved 1.87 Å; less sure, for a rearranged joined cell)"], "bonding": "shortest distance across 1.87 Å (Li–O, the film's atom first); contacts within 1.17 times their covalent radii and 0.7 Å of both atoms' shortest: Li–O 10.4 per nm² at 1.87–2.04 Å, Se–Zr 6.2 per nm² at 2.76–3.03 Å, Li–Zr 1.0 per nm² at 3.51 Å", "structure": {"cell_A": [[0.0, 5.766, 0.0], [-16.716, 0.0, 0.0], [0.0, 0.0, 50.4]], "symbols": "Ca Ca O O O O Zr Zr O O Ca Ca O O O O Zr Zr O O Ca Ca O O O O Zr Zr O O Ca Ca O O O O Zr Zr O O Ca Ca O O O O Zr Zr O O Ca Ca O O O O Zr Zr O O Ca Ca O O O O Zr Zr O O Ca Ca O O O O Zr Zr O O Ca Ca O O O O Zr Zr O O Ca Ca O O O O Zr Zr O O Ca Ca O O O O Zr Zr O O Ca Ca O O O O Zr Zr O O Ca Ca O O O O Zr Zr O O Ca Ca O O O O Zr Zr O O Ca Ca O O O O Zr Zr O O Li Li Se Li Li Se Li Li Se Li Li Se Li Li Se Li Li Se Li Li Se Li Li Se Li Li Se Li Li Se Li Li Se Li Li Se Li Li Se Li Li Se Li Li Se Li Li Se Li Li Se Li Li Se Li Li Se Li Li Se Li Li Se Li Li Se Li Li Se Li Li Se Li Li Se Li Li Se Li Li Se Li Li Se Li Li Se Li Li Se Li Li Se Li Li Se Li Li Se Li Li Se Li Li Se Li Li Se", "substrate_atoms": 150, "positions_from_the_learned_potential_A": [[-8.22, 0.35, 6.73], [-11.28, 3.23, 6.73], [-7.82, 2.58, 6.55], [-6.11, 5.46, 6.55], [-10.1, 1.76, 8.07], [-9.4, 4.64, 8.07], [-11.12, 0.01, 8.49], [-8.38, 2.89, 8.49], [-6.61, 3.95, 8.91], [-7.32, 1.06, 8.91], [-8.3, 5.46, 10.54], [-5.63, 2.58, 10.54], [-8.95, 3.13, 10.53], [-10.55, 0.25, 10.53], [-7.26, 1.15, 12.06], [-6.67, 4.03, 12.06], [-8.36, 2.88, 12.51], [-11.14, 0.0, 12.51], [-9.45, 4.61, 12.97], [-10.05, 1.73, 12.97], [-8.43, 0.3, 14.51], [-11.07, 3.18, 14.51], [-7.76, 2.64, 14.51], [-6.17, 5.53, 14.51], [-10.05, 1.73, 16.06], [-9.45, 4.61, 16.06], [-11.14, 0.0, 16.51], [-8.36, 2.88, 16.51], [-6.67, 4.03, 16.97], [-7.26, 1.15, 16.97], [-8.28, 5.46, 18.51], [-5.65, 2.58, 18.51], [-8.96, 3.12, 18.51], [-10.55, 0.24, 18.51], [-7.29, 1.13, 20.02], [-6.68, 4.04, 20.11], [-8.36, 2.86, 20.5], [-11.13, 5.74, 20.5], [-9.43, 4.64, 20.85], [-10.07, 1.72, 20.95], [-8.43, 0.24, 22.44], [-11.19, 2.98, 22.54], [-7.78, 2.51, 22.49], [-6.12, 5.72, 22.52], [-9.93, 1.5, 24.09], [-9.58, 4.38, 23.63], [-11.1, 5.61, 24.44], [-8.39, 2.91, 24.41], [-6.72, 3.99, 24.5], [-7.16, 1.26, 25.17], [-2.64, 0.35, 6.73], [-5.71, 3.23, 6.73], [-2.25, 2.58, 6.55], [-0.53, 5.46, 6.55], [-4.53, 1.76, 8.07], [-3.83, 4.64, 8.07], [-5.55, 0.01, 8.49], [-2.81, 2.89, 8.49], [-1.03, 3.95, 8.91], [-1.75, 1.06, 8.91], [-2.73, 5.46, 10.54], [-0.06, 2.58, 10.54], [-3.38, 3.13, 10.53], [-4.98, 0.25, 10.53], [-1.69, 1.15, 12.06], [-1.1, 4.03, 12.06], [-2.79, 2.88, 12.51], [-5.57, 0.0, 12.51], [-3.88, 4.61, 12.97], [-4.48, 1.73, 12.97], [-2.86, 0.3, 14.51], [-5.5, 3.18, 14.51], [-2.19, 2.64, 14.51], [-0.6, 5.53, 14.51], [-4.48, 1.73, 16.06], [-3.88, 4.61, 16.06], [-5.57, 0.0, 16.51], [-2.79, 2.88, 16.51], [-1.1, 4.03, 16.97], [-1.69, 1.15, 16.97], [-2.71, 5.46, 18.51], [-0.08, 2.58, 18.51], [-3.38, 3.12, 18.51], [-4.97, 0.24, 18.51], [-1.72, 1.14, 20.07], [-1.11, 4.07, 20.35], [-2.87, 2.83, 20.51], [-5.57, 0.01, 20.51], [-3.87, 4.65, 20.96], [-4.63, 1.85, 20.82], [-2.66, 0.08, 22.58], [-5.52, 3.17, 22.56], [-2.46, 2.38, 22.51], [-0.07, 0.58, 22.62], [-4.47, 1.77, 24.45], [-4.0, 4.54, 23.96], [-5.62, 0.02, 24.51], [-2.71, 2.98, 24.43], [-1.29, 4.29, 23.71], [-1.72, 1.19, 24.96], [-13.79, 0.35, 6.73], [-0.14, 3.23, 6.73], [-13.4, 2.58, 6.55], [-11.68, 5.46, 6.55], [-15.67, 1.76, 8.07], [-14.97, 4.64, 8.07], [-16.7, 0.01, 8.49], [-13.95, 2.89, 8.49], [-12.18, 3.95, 8.91], [-12.89, 1.06, 8.91], [-13.87, 5.46, 10.54], [-11.2, 2.58, 10.54], [-14.53, 3.13, 10.53], [-16.12, 0.25, 10.53], [-12.83, 1.15, 12.06], [-12.24, 4.03, 12.06], [-13.93, 2.88, 12.51], [0.0, 0.0, 12.51], [-15.03, 4.61, 12.97], [-15.62, 1.73, 12.97], [-14.0, 0.3, 14.51], [-16.64, 3.18, 14.51], [-13.33, 2.64, 14.51], [-11.74, 5.53, 14.51], [-15.62, 1.73, 16.06], [-15.03, 4.61, 16.06], [0.0, 0.0, 16.51], [-13.93, 2.88, 16.51], [-12.24, 4.03, 16.97], [-12.83, 1.15, 16.97], [-13.85, 5.46, 18.51], [-11.22, 2.58, 18.51], [-14.53, 3.12, 18.51], [-16.12, 0.24, 18.51], [-12.83, 1.17, 20.03], [-12.25, 4.0, 20.12], [-13.96, 2.84, 20.48], [-16.66, 0.05, 20.51], [-14.99, 4.67, 20.95], [-15.74, 1.9, 20.61], [-14.04, 0.11, 22.63], [-16.71, 2.97, 22.39], [-13.69, 2.43, 22.57], [-11.77, 5.63, 22.5], [-15.39, 1.42, 25.14], [-15.22, 4.38, 24.03], [-0.12, 5.74, 24.58], [-13.94, 2.89, 24.58], [-12.15, 3.81, 24.51], [-12.61, 1.11, 25.06], [-3.31, 5.54, 43.72], [-3.31, 2.93, 43.73], [-1.22, 4.24, 43.85], [-1.23, 2.83, 41.72], [-1.23, 5.65, 41.73], [-3.31, 1.35, 41.75], [-3.32, 5.68, 39.6], [-3.31, 2.79, 39.6], [-1.23, 4.24, 39.59], [-1.23, 2.8, 37.49], [-1.23, 5.67, 37.49], [-3.32, 1.35, 37.49], [-3.32, 5.68, 35.36], [-3.32, 2.79, 35.36], [-1.23, 4.24, 35.36], [-1.23, 2.8, 33.24], [-1.23, 5.67, 33.24], [-3.32, 1.35, 33.24], [-3.28, 5.74, 31.1], [-3.32, 2.83, 31.13], [-1.23, 4.25, 31.12], [-1.06, 2.77, 29.08], [-1.15, 5.69, 28.95], [-3.24, 1.49, 28.98], [-2.79, 0.44, 26.43], [-3.24, 3.7, 27.93], [-1.17, 4.16, 26.78], [-7.49, 5.54, 43.72], [-7.49, 2.93, 43.73], [-5.4, 4.24, 43.85], [-5.4, 2.83, 41.72], [-5.4, 5.65, 41.73], [-7.49, 1.35, 41.75], [-7.49, 5.68, 39.6], [-7.49, 2.79, 39.6], [-5.4, 4.24, 39.59], [-5.41, 2.8, 37.49], [-5.41, 5.67, 37.49], [-7.49, 1.35, 37.49], [-7.49, 5.68, 35.36], [-7.49, 2.79, 35.36], [-5.41, 4.24, 35.36], [-5.41, 2.8, 33.24], [-5.41, 5.67, 33.24], [-7.49, 1.35, 33.24], [-7.51, 5.7, 31.11], [-7.5, 2.81, 31.13], [-5.39, 4.28, 31.12], [-5.64, 3.01, 28.91], [-5.38, 0.18, 29.14], [-7.52, 1.42, 29.04], [-7.61, 0.29, 26.77], [-5.79, 2.71, 25.6], [-5.17, 4.73, 27.04], [-11.67, 5.54, 43.72], [-11.67, 2.93, 43.73], [-9.58, 4.24, 43.85], [-9.58, 2.83, 41.72], [-9.58, 5.65, 41.73], [-11.67, 1.35, 41.75], [-11.67, 5.68, 39.6], [-11.67, 2.79, 39.6], [-9.58, 4.24, 39.59], [-9.58, 2.8, 37.49], [-9.58, 5.67, 37.49], [-11.67, 1.35, 37.49], [-11.67, 5.68, 35.36], [-11.67, 2.79, 35.36], [-9.58, 4.24, 35.36], [-9.58, 2.8, 33.24], [-9.58, 5.67, 33.24], [-11.67, 1.35, 33.24], [-11.68, 5.65, 31.13], [-11.64, 2.73, 31.1], [-9.59, 4.22, 31.1], [-9.59, 2.78, 28.86], [-9.49, 5.71, 29.04], [-11.69, 1.23, 28.98], [-11.75, 4.82, 27.79], [-11.48, 2.56, 25.89], [-9.61, 4.32, 26.74], [-15.85, 5.54, 43.72], [-15.85, 2.93, 43.73], [-13.76, 4.24, 43.85], [-13.76, 2.83, 41.72], [-13.76, 5.65, 41.73], [-15.85, 1.35, 41.75], [-15.85, 5.68, 39.6], [-15.85, 2.79, 39.6], [-13.76, 4.24, 39.59], [-13.76, 2.8, 37.49], [-13.76, 5.67, 37.49], [-15.85, 1.35, 37.49], [-15.85, 5.68, 35.36], [-15.85, 2.79, 35.36], [-13.76, 4.24, 35.36], [-13.76, 2.8, 33.24], [-13.76, 5.67, 33.24], [-15.85, 1.35, 33.24], [-15.86, 5.66, 31.16], [-15.85, 2.77, 31.14], [-13.75, 4.19, 31.17], [-13.77, 2.61, 29.14], [-13.95, 5.56, 29.08], [-15.86, 1.29, 29.08], [-14.01, 0.38, 26.04], [-16.02, 2.4, 26.79], [-13.93, 3.94, 27.12]], "relaxed_positions_A": [[-8.22, 0.35, 6.73], [-11.28, 3.23, 6.73], [-7.82, 2.58, 6.55], [-6.11, 5.46, 6.55], [-10.1, 1.76, 8.07], [-9.4, 4.64, 8.07], [-11.12, 0.01, 8.49], [-8.38, 2.89, 8.49], [-6.61, 3.95, 8.91], [-7.32, 1.06, 8.91], [-8.3, 5.46, 10.54], [-5.63, 2.58, 10.54], [-8.95, 3.13, 10.53], [-10.55, 0.25, 10.53], [-7.26, 1.15, 12.06], [-6.67, 4.03, 12.06], [-8.36, 2.88, 12.51], [-11.14, 0.0, 12.51], [-9.45, 4.61, 12.97], [-10.05, 1.73, 12.97], [-8.43, 0.3, 14.51], [-11.07, 3.18, 14.51], [-7.76, 2.64, 14.51], [-6.17, 5.53, 14.51], [-10.05, 1.73, 16.06], [-9.45, 4.61, 16.06], [-11.14, 0.0, 16.51], [-8.36, 2.88, 16.51], [-6.67, 4.03, 16.97], [-7.26, 1.15, 16.97], [-8.28, 5.46, 18.51], [-5.65, 2.58, 18.51], [-8.96, 3.12, 18.51], [-10.55, 0.24, 18.51], [-7.29, 1.14, 20.02], [-6.68, 4.05, 20.1], [-8.36, 2.86, 20.5], [-11.14, 5.74, 20.5], [-9.44, 4.64, 20.84], [-10.07, 1.72, 20.95], [-8.45, 0.24, 22.43], [-11.18, 2.98, 22.54], [-7.78, 2.52, 22.49], [-6.13, 5.72, 22.53], [-9.92, 1.5, 24.09], [-9.57, 4.39, 23.64], [-11.09, 5.6, 24.44], [-8.39, 2.91, 24.41], [-6.72, 4.0, 24.51], [-7.15, 1.27, 25.18], [-2.64, 0.35, 6.73], [-5.71, 3.23, 6.73], [-2.25, 2.58, 6.55], [-0.53, 5.46, 6.55], [-4.53, 1.76, 8.07], [-3.83, 4.64, 8.07], [-5.55, 0.01, 8.49], [-2.81, 2.89, 8.49], [-1.03, 3.95, 8.91], [-1.75, 1.06, 8.91], [-2.73, 5.46, 10.54], [-0.06, 2.58, 10.54], [-3.38, 3.13, 10.53], [-4.98, 0.25, 10.53], [-1.69, 1.15, 12.06], [-1.1, 4.03, 12.06], [-2.79, 2.88, 12.51], [-5.57, 0.0, 12.51], [-3.88, 4.61, 12.97], [-4.48, 1.73, 12.97], [-2.86, 0.3, 14.51], [-5.5, 3.18, 14.51], [-2.19, 2.64, 14.51], [-0.6, 5.53, 14.51], [-4.48, 1.73, 16.06], [-3.88, 4.61, 16.06], [-5.57, 0.0, 16.51], [-2.79, 2.88, 16.51], [-1.1, 4.03, 16.97], [-1.69, 1.15, 16.97], [-2.71, 5.46, 18.51], [-0.08, 2.58, 18.51], [-3.38, 3.12, 18.51], [-4.97, 0.24, 18.51], [-1.72, 1.14, 20.06], [-1.12, 4.08, 20.34], [-2.87, 2.83, 20.52], [-5.56, 0.02, 20.51], [-3.88, 4.64, 20.97], [-4.63, 1.85, 20.83], [-2.67, 0.09, 22.59], [-5.52, 3.19, 22.56], [-2.45, 2.39, 22.51], [-0.06, 0.58, 22.61], [-4.47, 1.78, 24.43], [-4.0, 4.55, 23.97], [-5.63, 0.02, 24.5], [-2.7, 2.99, 24.43], [-1.29, 4.3, 23.71], [-1.72, 1.2, 24.96], [-13.79, 0.35, 6.73], [-0.14, 3.23, 6.73], [-13.4, 2.58, 6.55], [-11.68, 5.46, 6.55], [-15.67, 1.76, 8.07], [-14.97, 4.64, 8.07], [-16.7, 0.01, 8.49], [-13.95, 2.89, 8.49], [-12.18, 3.95, 8.91], [-12.89, 1.06, 8.91], [-13.87, 5.46, 10.54], [-11.2, 2.58, 10.54], [-14.53, 3.13, 10.53], [-16.12, 0.25, 10.53], [-12.83, 1.15, 12.06], [-12.24, 4.03, 12.06], [-13.93, 2.88, 12.51], [0.0, 0.0, 12.51], [-15.03, 4.61, 12.97], [-15.62, 1.73, 12.97], [-14.0, 0.3, 14.51], [-16.64, 3.18, 14.51], [-13.33, 2.64, 14.51], [-11.74, 5.53, 14.51], [-15.62, 1.73, 16.06], [-15.03, 4.61, 16.06], [0.0, 0.0, 16.51], [-13.93, 2.88, 16.51], [-12.24, 4.03, 16.97], [-12.83, 1.15, 16.97], [-13.85, 5.46, 18.51], [-11.22, 2.58, 18.51], [-14.53, 3.12, 18.51], [-16.12, 0.24, 18.51], [-12.83, 1.17, 20.03], [-12.25, 4.01, 20.11], [-13.96, 2.84, 20.47], [-16.66, 0.05, 20.51], [-14.99, 4.67, 20.95], [-15.75, 1.91, 20.6], [-14.05, 0.11, 22.63], [-16.71, 2.97, 22.38], [-13.7, 2.44, 22.57], [-11.77, 5.62, 22.5], [-15.38, 1.42, 25.14], [-15.22, 4.39, 24.05], [-0.12, 5.74, 24.58], [-13.94, 2.89, 24.58], [-12.15, 3.8, 24.51], [-12.61, 1.11, 25.06], [-3.31, 5.54, 43.77], [-3.31, 2.93, 43.78], [-1.22, 4.24, 43.89], [-1.22, 2.83, 41.77], [-1.22, 5.65, 41.77], [-3.31, 1.35, 41.79], [-3.31, 5.68, 39.65], [-3.31, 2.79, 39.65], [-1.22, 4.24, 39.63], [-1.22, 2.8, 37.54], [-1.22, 5.67, 37.54], [-3.31, 1.35, 37.54], [-3.31, 5.68, 35.41], [-3.31, 2.79, 35.41], [-1.22, 4.24, 35.41], [-1.22, 2.8, 33.28], [-1.22, 5.67, 33.28], [-3.31, 1.35, 33.28], [-3.28, 5.75, 31.13], [-3.32, 2.82, 31.15], [-1.23, 4.25, 31.13], [-1.06, 2.76, 29.1], [-1.14, 5.67, 28.96], [-3.24, 1.48, 28.97], [-2.79, 0.43, 26.44], [-3.25, 3.71, 27.95], [-1.19, 4.16, 26.78], [-7.49, 5.54, 43.77], [-7.49, 2.93, 43.78], [-5.4, 4.24, 43.89], [-5.4, 2.83, 41.77], [-5.4, 5.65, 41.77], [-7.49, 1.35, 41.79], [-7.49, 5.68, 39.65], [-7.49, 2.79, 39.65], [-5.4, 4.24, 39.63], [-5.4, 2.8, 37.54], [-5.4, 5.67, 37.54], [-7.49, 1.35, 37.54], [-7.49, 5.68, 35.41], [-7.49, 2.79, 35.41], [-5.4, 4.24, 35.41], [-5.4, 2.8, 33.28], [-5.4, 5.67, 33.28], [-7.49, 1.35, 33.28], [-7.51, 5.71, 31.14], [-7.51, 2.8, 31.15], [-5.39, 4.28, 31.14], [-5.66, 3.01, 28.92], [-5.39, 0.17, 29.15], [-7.52, 1.42, 29.05], [-7.59, 0.29, 26.78], [-5.78, 2.72, 25.6], [-5.18, 4.72, 27.04], [-11.67, 5.54, 43.77], [-11.67, 2.93, 43.78], [-9.58, 4.24, 43.89], [-9.58, 2.83, 41.77], [-9.58, 5.65, 41.77], [-11.67, 1.35, 41.79], [-11.67, 5.68, 39.65], [-11.67, 2.79, 39.65], [-9.58, 4.24, 39.63], [-9.58, 2.8, 37.54], [-9.58, 5.67, 37.54], [-11.67, 1.35, 37.54], [-11.67, 5.68, 35.41], [-11.67, 2.79, 35.41], [-9.58, 4.24, 35.41], [-9.58, 2.8, 33.28], [-9.58, 5.67, 33.28], [-11.67, 1.35, 33.28], [-11.67, 5.66, 31.15], [-11.64, 2.72, 31.12], [-9.59, 4.22, 31.12], [-9.58, 2.79, 28.88], [-9.49, 5.71, 29.06], [-11.68, 1.24, 28.97], [-11.75, 4.82, 27.8], [-11.47, 2.56, 25.91], [-9.62, 4.32, 26.74], [-15.85, 5.54, 43.77], [-15.85, 2.93, 43.78], [-13.76, 4.24, 43.89], [-13.76, 2.83, 41.77], [-13.76, 5.65, 41.77], [-15.85, 1.35, 41.79], [-15.85, 5.68, 39.65], [-15.85, 2.79, 39.65], [-13.76, 4.24, 39.63], [-13.76, 2.8, 37.54], [-13.76, 5.67, 37.54], [-15.85, 1.35, 37.54], [-15.85, 5.68, 35.41], [-15.85, 2.79, 35.41], [-13.76, 4.24, 35.41], [-13.76, 2.8, 33.28], [-13.76, 5.67, 33.28], [-15.85, 1.35, 33.28], [-15.86, 5.67, 31.19], [-15.85, 2.77, 31.17], [-13.75, 4.19, 31.19], [-13.77, 2.61, 29.16], [-13.95, 5.55, 29.1], [-15.86, 1.29, 29.08], [-14.01, 0.4, 26.07], [-16.01, 2.42, 26.8], [-13.93, 3.94, 27.13]], "largest_force_eV_per_A": 0.039}, "notes_on_the_results": {"warnings": ["The joined cell has rearranged, moving an atom of O in CaZrO₃ by 1.3 Å and an atom of Li in Li₂Se by 2.1 Å, and another search could end elsewhere.", "The crystals have begun to react or mix, and the values include that. These atoms have lost at least half of their shortest bonds to their own crystal, and are bonded to the other: 1 Li of Li₂Se (from Se to O)."]}, "run_times": ["structure search with the learned potential PET-MAD and D3 (258 atoms): 840 s on 16 vCPUs (AMD EPYC).", "r²SCAN+rVV10 potentials and edges of a bulk crystal in our DFT code, 2 runs (3 to 20 atoms): 6 to 9 s each on 16 vCPUs (AMD EPYC).", "HSE06 band edges of a bulk crystal in our DFT code (20 atoms): 22 s on 60 vCPUs (AMD EPYC).", "HSE06 band edges of a bulk crystal in our DFT code (3 atoms): 5 s on 16 vCPUs (AMD EPYC).", "r²SCAN+rVV10 relaxation of a slab in our DFT code, 5 runs (108 to 258 atoms): 76 to 2,256 s each on 16 vCPUs (Intel Xeon).", "r²SCAN+rVV10 single point of a slab in our DFT code, 5 runs (108 to 258 atoms): 60 to 355 s each on 16 vCPUs (AMD EPYC, Intel Xeon)."]}